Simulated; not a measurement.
{"series": "Selective deposition: Ru(dmbd)(CO)₃ [tricarbonyl(2,3-dimethylbutadiene)ruthenium] on a layer of SiMe₃(NMe₂) [(dimethylamino)trimethylsilane] on each surface", "what_changes": "the surface", "about": "These values are gathered from the members' own records, and the series may have further members that aren't given here. A pair of members is compared in the methods that have both. The methods disagree on it if two put it in opposite orders, each by more than any stated margin, and it's otherwise too close to tell if one is within that margin. Signs are counted likewise. A percentage is null where the mean size is within the margin. Agreement between methods doesn't show that they're right.", "quantities": [{"quantity": "the whole precursor's adsorption energy on the full layer, in eV", "methods_and_checks": ["Plane-wave PAW DFT on slabs in the DFT code. Learned potentials proposed the structures, r²SCAN+rVV10 converged them, and any other method is a single point on those. Energies have no zero-point terms. Each member has the fastest of its searched reactions, by transition-state theory at 250 °C and 10 Pa, so the sort can change along the series. A product can fall back until its by-product leaves, or until a further step uses it up, which is assumed to take a second. An H atom that splits off an arriving molecule on a metal is assumed not to return. The layer is one packing in a small periodic cell, on an ideal slab, and a missing molecule repeats in every cell. A real layer has a range of gaps, and boundaries and dirt, and can spread aside to make room. A co-reactant can also change it, as by hydrolysing a silane's remaining ligands. So these numbers don't say whether a real film grows. No barrier in a layer has been checked against a measurement. Forty cases on layers were searched again, from another seed and with twice the effort. In r²SCAN+rVV10, 76 bound states moved by 0.06 eV on average (5% of the binding), and three were lower by 0.2 to 0.9 eV. 126 reactions' tops moved by 0.15 eV (13% of their mean distance from the gas's level): 12 were lower by 0.2 to 1.3 eV, and 14 higher by 0.2 to 1.0. So the fastest rate at 250 °C moved over a hundredfold on 17 of 75 faces. Both searches share their potentials and their rules for sites, and can miss the same path. These are calculated steps on ideal slabs, and no forecast of whether or where a film grows, even where the methods agree. A rule that we built on such steps called 22 of 50 published cases of selective deposition rightly (44%), where always saying “no selectivity” gets 25."], "members": [{"member": "amorphous SiO₂ with 4.1 OH per nm²", "r²SCAN+rVV10": -0.56, "rev-vdW-DF2": -0.51, "optB88-vdW": -0.77, "HSE06-D3(BJ)": -0.61, "ωB97M-V": -0.64}, {"member": "bare Ru(0001)", "note": "It binds more strongly beyond a barrier to its entry.", "r²SCAN+rVV10": -0.56, "rev-vdW-DF2": -0.45, "optB88-vdW": -0.66}, {"member": "methylated amorphous SiO₂ (a model of SiOCH), with 2.8 Si–CH₃ and 1.4 OH per nm²", "r²SCAN+rVV10": -0.6, "rev-vdW-DF2": -0.47, "optB88-vdW": -0.79, "HSE06-D3(BJ)": -0.65, "ωB97M-V": -0.68}], "agreement": {"margin": 0.1, "all methods": {"on_each_member's_sign": {"agree": 3, "disagree": 0}, "on_each_pair's_order": {"agree": 0, "disagree": 0, "too_close_to_tell": 3}}, "rev-vdW-DF2 against r²SCAN+rVV10": {"on_each_member's_sign": {"agree": 3, "disagree": 0}, "on_each_pair's_order": {"agree": 0, "disagree": 0, "too_close_to_tell": 3}, "mean_difference": 0.0967, "mean_absolute_difference_as_percent_of_the_mean_size": 16.9, "mean_absolute_difference_in_changes_between_members_as_percent_of_their_mean_size": null}, "optB88-vdW against r²SCAN+rVV10": {"on_each_member's_sign": {"agree": 3, "disagree": 0}, "on_each_pair's_order": {"agree": 0, "disagree": 0, "too_close_to_tell": 3}, "mean_difference": -0.167, "mean_absolute_difference_as_percent_of_the_mean_size": 29.1, "mean_absolute_difference_in_changes_between_members_as_percent_of_their_mean_size": null}, "HSE06-D3(BJ) against r²SCAN+rVV10": {"on_each_member's_sign": {"agree": 2, "disagree": 0}, "on_each_pair's_order": {"agree": 0, "disagree": 0, "too_close_to_tell": 1}, "mean_difference": -0.05, "mean_absolute_difference_as_percent_of_the_mean_size": 8.6, "mean_absolute_difference_in_changes_between_members_as_percent_of_their_mean_size": null}, "ωB97M-V against r²SCAN+rVV10": {"on_each_member's_sign": {"agree": 2, "disagree": 0}, "on_each_pair's_order": {"agree": 0, "disagree": 0, "too_close_to_tell": 1}, "mean_difference": -0.08, "mean_absolute_difference_as_percent_of_the_mean_size": 13.8, "mean_absolute_difference_in_changes_between_members_as_percent_of_their_mean_size": null}}}, {"quantity": "the energy of the fastest reaction's top on the full layer, from the reactants, in eV", "methods_and_checks": ["Plane-wave PAW DFT on slabs in the DFT code. Learned potentials proposed the structures, r²SCAN+rVV10 converged them, and any other method is a single point on those. Energies have no zero-point terms. Each member has the fastest of its searched reactions, by transition-state theory at 250 °C and 10 Pa, so the sort can change along the series. A product can fall back until its by-product leaves, or until a further step uses it up, which is assumed to take a second. An H atom that splits off an arriving molecule on a metal is assumed not to return. The layer is one packing in a small periodic cell, on an ideal slab, and a missing molecule repeats in every cell. A real layer has a range of gaps, and boundaries and dirt, and can spread aside to make room. A co-reactant can also change it, as by hydrolysing a silane's remaining ligands. So these numbers don't say whether a real film grows. No barrier in a layer has been checked against a measurement. Forty cases on layers were searched again, from another seed and with twice the effort. In r²SCAN+rVV10, 76 bound states moved by 0.06 eV on average (5% of the binding), and three were lower by 0.2 to 0.9 eV. 126 reactions' tops moved by 0.15 eV (13% of their mean distance from the gas's level): 12 were lower by 0.2 to 1.3 eV, and 14 higher by 0.2 to 1.0. So the fastest rate at 250 °C moved over a hundredfold on 17 of 75 faces. Both searches share their potentials and their rules for sites, and can miss the same path. These are calculated steps on ideal slabs, and no forecast of whether or where a film grows, even where the methods agree. A rule that we built on such steps called 22 of 50 published cases of selective deposition rightly (44%), where always saying “no selectivity” gets 25."], "members": [{"member": "amorphous SiO₂ with 4.1 OH per nm²", "note": "O–H* + Ru(dmbd)(CO)₃ → O–Ru(CO)₃(dmbd·H)*.", "r²SCAN+rVV10": 3.03, "rev-vdW-DF2": 3.26, "optB88-vdW": 2.84, "HSE06-D3(BJ)": 3.17, "ωB97M-V": 2.95}, {"member": "bare Ru(0001)", "note": "Ru(dmbd)(CO)₃ → C₉H₉O₃Ru* + H*, by C–H scission. Somewhere on its path inhibitors have moved across the face, with no barrier calculated for that.", "r²SCAN+rVV10": 0.6, "rev-vdW-DF2": 0.9, "optB88-vdW": 0.65}, {"member": "methylated amorphous SiO₂ (a model of SiOCH), with 2.8 Si–CH₃ and 1.4 OH per nm²", "note": "Ru(dmbd)(CO)₃ → Ru(dmbd)(CO)₂* + CO. Its top is a constrained structure, and no saddle. Its product has no bond to the surface, and may desorb.", "r²SCAN+rVV10": 1.28, "rev-vdW-DF2": 1.43, "optB88-vdW": 1.05, "HSE06-D3(BJ)": 1.28, "ωB97M-V": 0.99}], "agreement": {"margin": 0.1, "all methods": {"on_each_member's_sign": {"agree": 3, "disagree": 0}, "on_each_pair's_order": {"agree": 3, "disagree": 0}}, "rev-vdW-DF2 against r²SCAN+rVV10": {"on_each_member's_sign": {"agree": 3, "disagree": 0}, "on_each_pair's_order": {"agree": 3, "disagree": 0}, "mean_difference": 0.227, "mean_absolute_difference_as_percent_of_the_mean_size": 13.8, "mean_absolute_difference_in_changes_between_members_as_percent_of_their_mean_size": 6.2}, "optB88-vdW against r²SCAN+rVV10": {"on_each_member's_sign": {"agree": 3, "disagree": 0}, "on_each_pair's_order": {"agree": 3, "disagree": 0}, "mean_difference": -0.123, "mean_absolute_difference_as_percent_of_the_mean_size": 9.6, "mean_absolute_difference_in_changes_between_members_as_percent_of_their_mean_size": 11.5}, "HSE06-D3(BJ) against r²SCAN+rVV10": {"on_each_member's_sign": {"agree": 2, "disagree": 0}, "on_each_pair's_order": {"agree": 1, "disagree": 0}, "mean_difference": 0.07, "mean_absolute_difference_as_percent_of_the_mean_size": 3.2, "mean_absolute_difference_in_changes_between_members_as_percent_of_their_mean_size": 8.0}, "ωB97M-V against r²SCAN+rVV10": {"on_each_member's_sign": {"agree": 2, "disagree": 0}, "on_each_pair's_order": {"agree": 1, "disagree": 0}, "mean_difference": -0.185, "mean_absolute_difference_as_percent_of_the_mean_size": 8.6, "mean_absolute_difference_in_changes_between_members_as_percent_of_their_mean_size": 12.0}}}, {"quantity": "the whole precursor's adsorption energy on the layer with one molecule missing, in eV", "methods_and_checks": ["Plane-wave PAW DFT on slabs in the DFT code. Learned potentials proposed the structures, r²SCAN+rVV10 converged them, and any other method is a single point on those. Energies have no zero-point terms. Each member has the fastest of its searched reactions, by transition-state theory at 250 °C and 10 Pa, so the sort can change along the series. A product can fall back until its by-product leaves, or until a further step uses it up, which is assumed to take a second. An H atom that splits off an arriving molecule on a metal is assumed not to return. The layer is one packing in a small periodic cell, on an ideal slab, and a missing molecule repeats in every cell. A real layer has a range of gaps, and boundaries and dirt, and can spread aside to make room. A co-reactant can also change it, as by hydrolysing a silane's remaining ligands. So these numbers don't say whether a real film grows. No barrier in a layer has been checked against a measurement. Forty cases on layers were searched again, from another seed and with twice the effort. In r²SCAN+rVV10, 76 bound states moved by 0.06 eV on average (5% of the binding), and three were lower by 0.2 to 0.9 eV. 126 reactions' tops moved by 0.15 eV (13% of their mean distance from the gas's level): 12 were lower by 0.2 to 1.3 eV, and 14 higher by 0.2 to 1.0. So the fastest rate at 250 °C moved over a hundredfold on 17 of 75 faces. Both searches share their potentials and their rules for sites, and can miss the same path. These are calculated steps on ideal slabs, and no forecast of whether or where a film grows, even where the methods agree. A rule that we built on such steps called 22 of 50 published cases of selective deposition rightly (44%), where always saying “no selectivity” gets 25."], "members": [{"member": "amorphous SiO₂ with 4.1 OH per nm²", "r²SCAN+rVV10": -0.65, "rev-vdW-DF2": -0.57, "optB88-vdW": -0.86, "HSE06-D3(BJ)": -0.7, "ωB97M-V": -0.72}, {"member": "bare Ru(0001)", "r²SCAN+rVV10": -4.21, "rev-vdW-DF2": -3.62, "optB88-vdW": -3.54}], "agreement": {"margin": 0.1, "all methods": {"on_each_member's_sign": {"agree": 2, "disagree": 0}, "on_each_pair's_order": {"agree": 1, "disagree": 0}}, "rev-vdW-DF2 against r²SCAN+rVV10": {"on_each_member's_sign": {"agree": 2, "disagree": 0}, "on_each_pair's_order": {"agree": 1, "disagree": 0}, "mean_difference": 0.335, "mean_absolute_difference_as_percent_of_the_mean_size": 13.8, "mean_absolute_difference_in_changes_between_members_as_percent_of_their_mean_size": 14.3}, "optB88-vdW against r²SCAN+rVV10": {"on_each_member's_sign": {"agree": 2, "disagree": 0}, "on_each_pair's_order": {"agree": 1, "disagree": 0}, "mean_difference": 0.23, "mean_absolute_difference_as_percent_of_the_mean_size": 18.1, "mean_absolute_difference_in_changes_between_members_as_percent_of_their_mean_size": 24.7}}}]}